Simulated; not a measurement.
{"formula": "TaPd6Cu", "space_group": "P4/mmm", "property": "orbital make-up of the electronic states", "method": {"name": "r²SCAN, with Löwdin's projections of the states", "program": "our DFT code", "known_error": "In our tests on 61 crystals, our DFT code and VASP agreed within 0.05 eV on a centre and 1 point on a share nine times in ten, but another choice of orbitals often changes a share by 10 to 60% of itself, and typically moves a centre by 0.1 eV, or by 0.3 for an early metal's d and 0.7 for a metal's p."}, "notes": ["Our DFT code projects the states on free atoms' orbitals, made orthogonal by Löwdin's method, and our own script averages over energy, so counts and shares are approximate.", "A shell's centre is the mean energy of the middle 80% of its filled states, over all its element's atoms, and its marks are the means around their 10% and 90% points. Its count includes its share of the bonds, so a formally empty shell has one too.", "Energies are from the Fermi level, and states are counted down to −12 eV, or −17 for Ta 5d. A shell may have gaps between its marks, so its centre is a mean and needn't be a level. Weight in a distant band can pull a mark far out, and the centre too.", "Densities of states are of both spins, and are converged to about 5%, except beside narrow peaks and in dips. Those at the Fermi level are averaged over about 0.1 eV, so beside a steep edge they take in its tail.", "The rest of the states lies in shells that aren't named, such as most elements' outer s, or in no orbital, as between the atoms. Most metals' empty p shells aren't projected on, so their neighbours' counts and shares take in part of that weight.", "These states are calculated without spin–orbit coupling, which would split Ta 5d."], "structure": {"cell": {"a": 5.54, "c": 3.837}, "sites": [["Ta", "1a", 0, 0, 0], ["Pd", "2f", 0, 0.5, 0], ["Pd", "4k", 0.2483, 0.2483, 0.5], ["Cu", "1c", 0.5, 0.5, 0]], "relaxed_in": "r²SCAN", "starting_structure": "a guess, made by putting other elements into another crystal's structure, and relaxing or resizing it with learned potentials"}, "values": {"filled_shells": {"Ta 5d": {"electrons_per_atom": 3.6, "centre_eV": -3.35, "lower_mark_eV": -5.3, "upper_mark_eV": -0.7}, "Pd 4d": {"electrons_per_atom": 9.3, "centre_eV": -2.95, "lower_mark_eV": -5.0, "upper_mark_eV": -0.9}, "Cu 3d": {"electrons_per_atom": 9.8, "centre_eV": -1.94, "lower_mark_eV": -3.4, "upper_mark_eV": -0.9}}, "states_at_the_fermi_level_per_eV_per_atom": 0.66, "mean_states_per_eV_per_atom_in_ranges_from_the_fermi_level": {"−1.5 to 0 eV": 1.37, "−0.3 to 0 eV": 0.91, "0 to 0.3 eV": 0.39, "0 to 1.5 eV": 0.33}, "shares_at_the_fermi_level_percent": {"Pd 4d": 61, "Ta 5d": 12, "Cu 3d": 8, "the rest": 18}, "states_at_the_fermi_level_per_eV_per_atom_of_its_element": {"Ta 5d": 0.65, "Pd 4d": 0.54, "Cu 3d": 0.44}}, "ground_state": {"method": "r²SCAN", "program": "our DFT code", "energy_above_hull_meV_per_atom": 0, "magnetic_order": "none"}, "notes_on_the_results": {"notes": ["Within 1.5 eV of the Fermi level the density of states, per eV and atom and averaged over about 0.1 eV, is highest (2.04) at −1.25 eV. Within 1.5 eV of the Fermi level it is lowest (0.14) at +0.85 eV."]}, "run_times": {"this_property": ["Our DFT code, r²SCAN single point with density of states (8 atoms, 441 k-points, 2,448-point k-mesh for the density of states): 16 s on 16 vCPUs (AMD EPYC)."]}}